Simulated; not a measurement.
{"formula": "LaAlS3", "space_group": "Pna2_1", "property": "orbital make-up of the electronic states", "method": {"name": "r²SCAN, with Löwdin's projections of the states", "program": "our DFT code", "known_error": "In our tests on 61 crystals, our DFT code and VASP agreed within 0.05 eV on a centre and 1 point on a share nine times in ten, but another choice of orbitals often changes a share by 10 to 60% of itself, and typically moves a centre by 0.1 eV, or by 0.3 for an early metal's d and 0.7 for a metal's p."}, "notes": ["Our DFT code projects the states on free atoms' orbitals, made orthogonal by Löwdin's method, and our own script averages over energy, so counts and shares are approximate.", "A shell's centre is the mean energy of the middle 80% of its filled states, over all its element's atoms, and its marks are the means around their 10% and 90% points. Its count includes its share of the bonds, so a formally empty shell has one too.", "Energies are from the valence-band top, and states are counted down to −12 eV, or −17 for La 5d, Al 3p and S 3p. A shell may have gaps between its marks, so its centre is a mean and needn't be a level. Weight in a distant band can pull a mark far out, and the centre too.", "The shares of the highest filled and the lowest empty state are means over any states that are degenerate with them. Those within 0.3 eV can differ, since a flatter band nearby can outweigh that state.", "The rest of the states lies in shells that aren't named, such as most elements' outer s, or in no orbital, as between the atoms. Most metals' empty p shells aren't projected on, so their neighbours' counts and shares take in part of that weight.", "The d shell of La is wide enough to take in part of the neighbours' states, so its weight in the filled states can be too high.", "The f shell of La is empty in the free atom, so its count is mixed in from other states, and its weight in the filled states depends much on the projection.", "r²SCAN puts the empty f levels of La too low, so their share of the lowest empty states can be too high.", "The remaining notes are on the crystal's structure and ground state.", "The gap in r²SCAN is typically 20 to 30% too narrow, by our tests."], "structure": {"cell": {"a": 10.437, "b": 21.994, "c": 6.107}, "sites": [["La", "4a", 0.0213, 0.2433, 0], ["La", "4a", 0.2, 0.558, 0.4882], ["La", "4a", 0.2451, 0.919, 0.4911], ["Al", "4a", 0.0226, 0.372, 0.5498], ["Al", "4a", 0.0267, 0.0959, 0.3813], ["Al", "4a", 0.2285, 0.2328, 0.5079], ["S", "4a", 0.0132, 0.3705, 0.19], ["S", "4a", 0.0296, 0.194, 0.5088], ["S", "4a", 0.0324, 0.1092, 0.0113], ["S", "4a", 0.0347, 0.462, 0.7171], ["S", "4a", 0.1449, 0.6749, 0.2213], ["S", "4a", 0.1677, 0.9421, 0.956], ["S", "4a", 0.1864, 0.3179, 0.7049], ["S", "4a", 0.2099, 0.0483, 0.4632], ["S", "4a", 0.2284, 0.7626, 0.6751]], "relaxed_in": "r²SCAN", "starting_structure": "a guess, made by putting other elements into another crystal's structure, and relaxing or resizing it with learned potentials"}, "values": {"filled_shells": {"La 5d": {"electrons_per_atom": 1.6, "centre_eV": null, "lower_mark_eV": null, "upper_mark_eV": -0.8}, "La 4f": {"electrons_per_atom": 0.2, "centre_eV": -1.3, "lower_mark_eV": -4.4, "upper_mark_eV": -0.3}, "Al 3p": {"electrons_per_atom": 1.6, "centre_eV": null, "lower_mark_eV": null, "upper_mark_eV": -1.8}, "S 3p": {"electrons_per_atom": 4.8, "centre_eV": -1.88, "lower_mark_eV": -4.1, "upper_mark_eV": -0.5}}, "shares_within_0.3_eV_of_the_valence_band_top_percent": {"S 3p": 91, "La 5d": 3, "La 4f": 2, "Al 3p": 1, "the rest": 3}, "shares_within_0.3_eV_of_the_conduction_band_bottom_percent": {"La 5d": 53, "La 4f": 30, "S 3p": 4, "Al 3p": 3, "the rest": 10}, "shares_of_the_highest_filled_state_percent": {"S 3p": 93, "La 5d": 2, "La 4f": 2, "the rest": 2}, "shares_of_the_lowest_empty_state_percent": {"La 5d": 65, "La 4f": 18, "S 3p": 4, "Al 3p": 2, "the rest": 11}}, "ground_state": {"method": "r²SCAN", "program": "our DFT code", "energy_above_hull_meV_per_atom": 2, "magnetic_order": "none"}, "notes_on_the_results": {"notes": ["Part of La 5d lies far down, among the s bands, which pull its lower mark down to −11.2 eV, and can pull its centre too, which comes out at −3.01 eV, so neither is given as a value.", "Part of Al 3p lies far down, among the s bands, which pull its lower mark down to −12.5 eV, and can pull its centre too, which comes out at −6.21 eV, so neither is given as a value."]}, "run_times": {"this_property": ["Our DFT code, r²SCAN single point with density of states (60 atoms, 36 k-points, 162-point k-mesh for the density of states): 9.4 min on 16 vCPUs (AMD EPYC)."]}}